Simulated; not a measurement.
{"material": "amorphous Si₆₅Y₂₂La₁₃ oxide", "family": "silicate, aluminate and oxynitride glasses", "design": {"Al": 0, "Mg": 0, "Sr": 0, "La": 13, "Y": 22, "Sc": 0, "Ta": 0, "Ti": 0, "nitrogen": 0}, "nominal_atomic_percent": {"Si": 23.01, "Y": 7.79, "La": 4.6, "O": 64.6}, "method": "One small cell of this glass, which a learned potential quenched from the melt. r²SCAN in the DFT code relaxed the atoms without spin, in a cell whose volume the potential had set, and HSE06 was run on the result. A gap lies between a cell's highest filled and lowest empty levels at Γ, so tail and defect states count. The formation energy is from the elements' crystals and O₂ and N₂ molecules, with no correction. The quench is many orders of magnitude faster than any real melt's, and the glass has no hydrogen or pores, so a deposited film may be denser or lighter. This composition may crystallise or unmix when it is really melted.", "check_against_measurements": "None of these values has been checked against measurements.", "atoms_in_the_cell": {"La": 4, "O": 51, "Si": 18, "Y": 6}, "shows_crystalline_order": false, "formation_energy_ev_per_atom": -3.21, "r2scan_gap_ev": 4.798, "hse06_gap_ev": 5.886, "relaxation": {"converged": true, "steps": 9, "energy_change_ev": -0.152, "largest_force_left_ev_per_angstrom": 0.062}, "structure_from_the_learned_potential": {"cubic_cell_side_angstrom": 10.46, "positions_angstrom": {"La": [[2.746, 10.003, 7.425], [7.186, 1.88, 0.61], [8.621, 6.781, 4.351], [3.386, 3.863, 8.04]], "O": [[5.213, 2.517, 1.401], [7.862, 3.148, 5.144], [6.205, 7.88, 10.349], [9.99, 7.448, 1.417], [8.003, 3.284, 7.84], [4.053, 8.84, 3.256], [4.006, 7.134, 5.218], [4.279, 8.693, 8.7], [1.676, 8.495, 5.54], [0.556, 4.586, 8.659], [1.147, 3.052, 4.731], [6.493, 3.958, 9.899], [8.464, 8.019, 7.404], [2.019, 2.014, 7.012], [9.586, 8.96, 9.622], [5.077, 9.66, 5.561], [8.066, 5.803, 8.705], [2.242, 5.654, 7.065], [6.182, 1.703, 3.81], [4.633, 0.895, 7.676], [2.603, 1.024, 1.089], [0.008, 9.56, 7.152], [7.347, 5.872, 6.12], [1.771, 10.178, 9.388], [0.46, 9.884, 1.217], [3.228, 3.488, 10.36], [8.202, 9.252, 1.254], [6.443, 4.422, 3.354], [4.375, 6.587, 1.822], [4.488, 5.954, 9.464], [3.497, 1.921, 4.282], [9.01, 3.915, 10.202], [2.315, 3.259, 2.335], [0.852, 0.465, 5.163], [2.959, 8.921, 0.983], [0.43, 7.195, 8.388], [3.229, 4.647, 4.321], [0.083, 5.778, 3.372], [7.296, 1.06, 6.639], [5.862, 10.181, 1.377], [0.783, 2.742, 0.176], [10.332, 5.93, 6.177], [1.968, 7.118, 2.522], [6.083, 7.347, 7.818], [0.74, 5.293, 0.755], [6.311, 7.578, 4.249], [4.994, 3.805, 6.449], [7.07, 10.299, 9.591], [8.225, 2.633, 2.443], [9.843, 2.113, 6.518], [9.629, 8.783, 4.65]], "Si": [[0.348, 9.409, 5.506], [4.924, 8.34, 4.609], [5.102, 7.398, 9.18], [7.206, 2.981, 3.624], [8.263, 2.358, 6.523], [2.255, 2.628, 0.853], [3.419, 7.823, 2.091], [9.882, 8.432, 8.151], [0.592, 6.358, 1.973], [6.783, 9.313, 0.408], [0.856, 1.934, 5.895], [7.511, 6.677, 7.478], [1.923, 10.074, 0.488], [2.574, 3.222, 3.945], [0.697, 5.813, 7.551], [9.703, 8.906, 0.769], [7.84, 4.255, 9.094], [0.151, 4.171, 10.191]], "Y": [[4.501, 0.83, 2.544], [4.918, 4.675, 0.89], [6.186, 9.834, 7.657], [5.2, 1.758, 5.785], [1.866, 6.372, 4.922], [5.355, 5.391, 4.995]]}}, "structure_relaxed_by_dft": {"cubic_cell_side_angstrom": 10.46, "positions_angstrom": {"La": [[2.762, 9.988, 7.409], [7.256, 1.822, 0.622], [8.596, 6.866, 4.393], [3.342, 3.83, 8.05]], "O": [[5.274, 2.465, 1.418], [7.744, 3.18, 5.164], [6.162, 7.832, 10.417], [9.981, 7.423, 1.365], [7.978, 3.31, 7.836], [4.031, 8.835, 3.23], [3.983, 7.128, 5.201], [4.297, 8.691, 8.699], [1.655, 8.493, 5.524], [0.592, 4.617, 8.669], [1.163, 3.073, 4.742], [6.543, 3.93, 9.966], [8.502, 7.971, 7.365], [2.009, 2.015, 7.02], [9.565, 8.949, 9.595], [5.006, 9.654, 5.546], [8.068, 5.805, 8.735], [2.253, 5.656, 7.05], [6.207, 1.642, 3.813], [4.638, 0.874, 7.644], [2.588, 1.016, 1.125], [10.452, 9.573, 7.134], [7.334, 5.874, 6.128], [1.766, 10.223, 9.389], [0.452, 9.858, 1.197], [3.285, 3.473, 10.41], [8.204, 9.23, 1.247], [6.328, 4.372, 3.329], [4.352, 6.581, 1.804], [4.512, 5.926, 9.46], [3.525, 1.952, 4.285], [9.054, 3.906, 10.191], [2.305, 3.261, 2.346], [0.873, 0.478, 5.179], [2.959, 8.909, 0.939], [0.481, 7.225, 8.376], [3.224, 4.659, 4.305], [0.054, 5.829, 3.384], [7.315, 1.082, 6.655], [5.886, 10.176, 1.373], [0.828, 2.754, 0.148], [10.335, 5.943, 6.188], [1.955, 7.134, 2.511], [6.112, 7.368, 7.848], [0.752, 5.283, 0.785], [6.29, 7.596, 4.249], [4.951, 3.816, 6.486], [7.055, 10.21, 9.568], [8.216, 2.681, 2.455], [9.833, 2.176, 6.478], [9.609, 8.84, 4.628]], "Si": [[0.343, 9.426, 5.491], [4.89, 8.337, 4.597], [5.1, 7.387, 9.197], [7.159, 2.967, 3.611], [8.246, 2.395, 6.509], [2.279, 2.626, 0.872], [3.41, 7.818, 2.065], [9.894, 8.431, 8.125], [0.586, 6.372, 1.982], [6.77, 9.272, 0.404], [0.858, 1.955, 5.89], [7.519, 6.662, 7.489], [1.919, 10.079, 0.477], [2.583, 3.224, 3.954], [0.724, 5.841, 7.548], [9.698, 8.883, 0.739], [7.858, 4.255, 9.12], [0.187, 4.185, 10.192]], "Y": [[4.543, 0.817, 2.585], [4.97, 4.648, 0.941], [6.2, 9.835, 7.618], [5.237, 1.801, 5.795], [1.843, 6.366, 4.908], [5.331, 5.387, 5.008]]}}, "run_times": ["a learned potential's quench at 7 K/ps in LAMMPS, 4 melts to a run, 4 runs (401 atoms): 3,015 to 4,634 s each on 4 vCPUs (AMD EPYC).", "a learned potential's quench of 6 small cells in LAMMPS (79 atoms): 247 s on 4 vCPUs (AMD EPYC).", "r²SCAN relaxation, 6 runs (79 to 82 atoms): 30 to 116 s each on 16 vCPUs (AMD EPYC, Intel Xeon).", "r²SCAN single point, 6 runs (79 to 82 atoms): 6 to 13 s each on 16 vCPUs (AMD EPYC, Intel Xeon).", "HSE06 single point, 6 runs (79 to 82 atoms): 16 to 27 s each on 16 vCPUs (AMD EPYC, Intel Xeon)."]}